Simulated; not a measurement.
{"film": "amorphous In–Ga–Zn oxide (In:Ga:Zn = 2:3:1)", "defect": "one F in place of an O", "series": "F atoms in place of O in amorphous In–Ga–Zn oxide (In:Ga:Zn = 2:3:1), from site to site", "method": "Plane-wave PAW DFT in our DFT code, at the one k-point (¼, ¼, ¼) and at the film's own fixed lattice. r²SCAN found the structures, with the middle of a smooth cutoff at 330 eV in the searches and then at 540 eV. HSE06, DD-PBE0 and HISS are single points at those structures, at 510 eV. DD-PBE0 has 1/ε∞ = 0.282 of exact exchange, by the film's calculated ε∞, and HISS is a double range-separated hybrid. An even number of electrons was relaxed without spin, and then tested for a lower magnetic state in r²SCAN, but not in the hybrids. \"HSE06, relaxed\" is no single point, but has each structure converged again in HSE06. At each charge DFT relaxed starting structures about the site. Where a first round of those gave a form of the wanted sort, with an even number of electrons, a learned potential proposed more. The lowest form of that sort was taken, which needn't be the lowest in the cell. Where hops were searched, it then settled, step by step, into any lower minimum that it reaches with its charge kept, either over less than 0.2 eV or, if that minimum is no hop away, by a way no higher than its lowest hop. The film wasn't annealed about it. At +1 it's the ion F⁻ at the chosen O's site, or within 2.5 Å of it. At −1, r²SCAN searched for a form that traps two further electrons on metals, of which one lies within 4.2 Å of that site or of the ion. Where there is none, or the level (+1/−1) lies over the conduction edge, it's a shallow donor as far as this search shows, and any such trap is at most metastable. Its starts had the ion at or beside its site, so that form and level are for an ion that has had no time to diffuse away. Parting into a neutral vacancy and a distant ion is often lower, and is estimated apart, where both were calculated. That adds the vacancy's formation energy to that of the added ion that is its cell's lowest in r²SCAN, with no interaction or barrier. Charge 0 wasn't searched, since all three traps of one electron that we tested gave it to the band in a larger cell. A hop moves the defect by over 1.5 Å, or changes which anions are bonded to each other. It keeps its charge all the way, and in r²SCAN has a barrier back of at least 0.15 eV. Ways on which the charge leaves for a band weren't aimed at, and don't count. A move of under 2.5 Å counts only if the ion both loses a metal and gains one. Changing places with an O was hardly searched. A hop may only cross the void that it's in, and leaving that can take several times as much, so the lowest doesn't show how mobile it is. Its hops were aimed at places between the film's atoms. Most leave its own site vacant, though an O may move in. Those by way of a second vacancy, which may be far lower, weren't searched. A hop's barrier is r²SCAN's highest saddle over the start, with no zero-point energy or correction for images. Where it has several, those within 0.1 eV of that one were tested too, and some lower ones, as where its prefactor is large. Its rate adds the waiting time over any of them that lengthens the wait by a quarter or more in some method. An untested one may still be the slowest. A rate is along that one way, and counts no time in any minimum but the start. A hop's end may fall further. A single hop may be undone, so these aren't the activation energies of diffusion. Climbing-image nudged elastic bands (NEBs) ran towards the likeliest neighbouring minima. A saddle was sought at each hump, and any that converged was relaxed down both sides, until saddles, or NEBs with no hump, joined the two ends, or a few rounds had run. The lowest hops found are given, with each sort of end in turn. Rates are from harmonic transition-state theory with quantum modes and no thermal expansion, times Skodje and Truhlar's tunnelling factor for a parabolic barrier. A prefactor is one saddle's rate divided by exp(−barrier/kT), so it includes the zero-point energy, which the barrier leaves out. Every method's rate has r²SCAN's prefactor, in which any other mode within 15 cm⁻¹ of zero counts as 15. The modes are the whole cell's, at the lower cutoff. Structures and charges are r²SCAN's. A way that was still unjoined after a few rounds of NEBs was dropped, unless those put it under every joined hop, in which case more were run. In, Ga and Zn count as bonded to O, F or N within 2.65, 2.35 and 2.5 Å, and to Cl within 0.35 more. Two anions are bonded within 2.1 Å, or 2.3 with Cl. A metal's count of O leaves out an added O₂. Its bond to O is broken or made if it passes that length by 0.15 Å on both sides.", "film's_making": "The film is modelled by 8 cubic, periodic and stoichiometric cells of 174 atoms, with no surface and no hydrogen of their own. A learned potential cooled each from a melt, at 10 K/ps from 1,900 to 700 K, at no pressure. r²SCAN relaxed the cells to zero pressure, though a cube keeps a shear stress of about 1 GPa, and aged them: it put a vacancy (neutral, and +2) or a proton at each O, or a hydride beside each metal atom, relaxed, undid that and relaxed again, and kept any form that was over 0.04 eV lower with no O–O or metal–metal bond. A wider search can still find lower ones. A sputtered or ALD film isn't made so, and its structure may differ.", "known_errors": "At 14 sites of seven such defects in two compositions, r²SCAN's search was repeated with about twice the starts and paths. Two, of F and Cl in an O's place, found lower starts and hadn't ended. Of the others' 14 lowest barriers, eight stayed within 0.05 eV, and six fell, by 3 to 23%, so a lower hop is often missed. Converged again in cells four times as large, in r²SCAN at the lower cutoff, 13 barriers moved by 0.06 eV (root mean square; 4% of their mean), and one of them by about 20%. Another, which moves 26 atoms, didn't converge there. At the same structures, 94 r²SCAN barriers, none of them O₂'s, differed in VASP by 0.05 eV (root mean square; 4% of their mean), and the oxide ion's by 9%. Against the RPA at the same structures, 131 barriers of F, Cl, N₂ and the oxide ion differed by 8% in r²SCAN, 4% in HSE06, 5% in DD-PBE0 and 14% in HISS (root mean squares, over their mean of 1.3 eV). These defects' prefactors weren't tested, and nor was the harmonic approximation.", "lab_check": "We know of no measured barrier or rate that is surely this defect's, so these values are unchecked.", "cell": {"atoms": "In24 Ga36 Zn12 O102", "side_Å": 12.95, "film's_density_g/cm³": 5.81}, "site": "cell 3, site 137 (InGaZn2), an O that was chosen at random, apart from its cell's others", "charges": [{"charge": "+1", "start": {"it_is": "a fluoride ion", "its_anions": [{"atom": "F", "its_metals_(and_how_many_O_each_has)": "Zn at 2.02 Å (3 O), In at 2.11 Å (5 O), Zn at 2.35 Å (4 O)", "Bader_charge_e": -0.79}]}, "search": "58 relaxations at neighbouring places, 56 NEBs and 55 saddles, some of which may be the same", "hops": [{"hop": "F moves to another place", "its_move_Å": 4.61, "its_metals": {"kept": "none", "lost": "InZn2", "gained": "InGaZn"}, "from_its_site_at_the_start_and_the_end_Å": [0.8, 4.9], "an_O_ends_within_1_Å_of_where_it_was": false, "saddles_on_the_way": 1, "film's_change": {"furthest_move": "F by 4.61 Å", "move_over_0.5_Å": "1 F, 1 O and 1 In", "bonds_broken": "2 In–O and 1 Ga–O", "bonds_made": "2 In–O, 1 Ga–O and 1 Zn–O"}, "saddle": {"its_unstable_mode_moves_most": "F", "its_anions": [{"atom": "F", "its_metals_(and_how_many_O_each_has)": "Zn at 1.94 Å (4 O), In at 2.21 Å (5 O), In at 2.56 Å (4 O)", "Bader_charge_e": -0.79}], "atoms_within_3.5_Å_of_the_moving_F_xyz": "F 0.00 0.00 0.00; Zn -0.10 1.04 1.63; In -1.76 -1.20 -0.59; O 0.31 -2.06 -1.14; O 0.71 1.00 -2.22; In 1.76 -1.34 1.31; O -2.13 0.10 1.42; O 1.84 0.70 1.74; Ga 1.05 -0.79 -2.28; O -0.06 -1.90 2.23; O -1.99 0.06 -2.21; O -0.70 2.87 0.93; Zn 2.63 1.79 0.36; Ga -1.05 1.58 -2.71; Zn -2.60 1.96 1.03; Ga -1.76 -1.28 2.64", "imaginary_wavenumber_cm⁻¹": 61}, "end": {"it_is": "a fluoride ion", "its_anions": [{"atom": "F", "its_metals_(and_how_many_O_each_has)": "Ga at 2.12 Å (4 O), Zn at 2.14 Å (3 O), In at 2.17 Å (4 O)", "Bader_charge_e": -0.79}]}, "end_over_the_start_eV": {"r²SCAN": -0.33, "HSE06": -0.37, "DD-PBE0": -0.38, "HISS": -0.46, "HSE06, relaxed": -0.36}, "barrier_eV": {"r²SCAN": 0.78, "HSE06": 0.72, "DD-PBE0": 0.7, "HISS": 0.63, "HSE06, relaxed": 0.72}, "barrier's_range_across_methods": {"eV": 0.15, "percent_of_their_mean": 21}, "zero-point_change_eV": 0.06, "rates": {"100 °C": {"prefactor_THz": 0.21, "log10_of_the_rate_per_second": {"r²SCAN": 0.8, "HSE06": 1.6, "DD-PBE0": 1.9, "HISS": 2.8, "HSE06, relaxed": 1.6}, "range_in_decades": 2.0}, "250 °C": {"prefactor_THz": 0.28, "log10_of_the_rate_per_second": {"r²SCAN": 3.9, "HSE06": 4.5, "DD-PBE0": 4.7, "HISS": 5.4, "HSE06, relaxed": 4.5}, "range_in_decades": 1.5}, "400 °C": {"prefactor_THz": 0.31, "log10_of_the_rate_per_second": {"r²SCAN": 5.7, "HSE06": 6.1, "DD-PBE0": 6.3, "HISS": 6.8, "HSE06, relaxed": 6.1}, "range_in_decades": 1.1}}}], "barriers_of_the_other_hops_that_were_found,_in_r²SCAN_at_the_lower_cutoff_eV": [1.16, 1.29, 1.56, 1.72, 1.89], "notes": ["While its hops were searched, it settled 0.61 eV under the first search's lowest form, in r²SCAN, and they start from there.", "r²SCAN's search also met a minimum 0.86 eV under the start, with the defect 3.3 Å away and 3 of the atoms moved by over 0.5 Å."]}], "note_on_the_runs": "A run of rough relaxations has up to four, with the time of all and the steps of the longest.", "run_times": ["rough r²SCAN relaxations of a search, in our DFT code, 16 runs (174 atoms): 449 to 2,652 s each on 4 vCPUs (AMD EPYC, AMD EPYC 9755, Intel Xeon).", "rough r²SCAN bands, with their saddles and descents, in our DFT code, 56 runs (174 atoms): 253 to 4,609 s each on 4 vCPUs (AMD EPYC, AMD EPYC 9755, Intel Xeon).", "r²SCAN saddle search and single point, in our DFT code (174 atoms): 425 s on 8 vCPUs (AMD EPYC 9755).", "single points in HSE06, DD-PBE0, HISS, with the search for lower states, in our DFT code, 2 runs (174 atoms): 39 to 41 s each on one H100.", "HSE06 saddle search and single point, in our DFT code (174 atoms): 32 s on one H100.", "r²SCAN relaxation and single point, in our DFT code (174 atoms): 304 s on 8 vCPUs (Intel Xeon).", "HSE06 relaxation and single point, in our DFT code (174 atoms): 25 s on one H100.", "the whole cell's rough r²SCAN force constants, by finite differences, in our DFT code, 2 runs (174 atoms): 214 to 232 s each on one H100."]}